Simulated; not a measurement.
{"property": "how strain changes a point defect's energies", "host": "fluorite-type CaF2", "formula": "CaF2", "defect": "La on a site of Ca paired with an interstitial F", "symbol": "La_Ca–F_i", "method": "Plane-wave PAW DFT, in a supercell of 120 sites with one k-point away from Γ, Gaussian smearing of 0.01 eV and no symmetry, at 0 K and without vibrations, dispersion or spin–orbit coupling. Each charge starts from its own lowest site, structure and spin, which a search of many sites, rebonded shapes and random moves had found in r²SCAN and HSE06, without strain and with an older build. HSE06 relaxed the atoms to 0.005 eV/Å without strain, and to 0.01 at each strain of the series. DD-r²SCAN and r²SCAN each moved the atoms again, without strain. Each method has its own lattice and elastic constants, and its cutoff's middle is 510 eV in HSE06, 570 eV in DD-r²SCAN and 570 eV in r²SCAN. DD-r²SCAN is a dielectric-dependent global hybrid on r²SCAN, whose 45.6% of exact exchange is the inverse of r²SCAN's optical permittivity. G₀W₀ gives only the slope of the host's gap, on r²SCAN's orbitals and lattice and among 4×4×4 k-points. Each relaxed cell was searched for lower electronic states, with an open shell's net spin held. A strained one starts from the unstrained structure and magnetic order, so another form may come lower under strain. Dipoles come from the stress less the perfect supercell's, averaged over the defect's own symmetry. Charged formation energies have Kumagai and Oba's correction, with r²SCAN's static permittivity and its slope in the strain. Their dipoles take the band edge's own slope, in place of the program's estimated offset.", "known_error": "Against measurements, and as a share of their mean size, HSE06 missed the volumes of 12 dopants in Si, Ge, GaAs and diamond by 20% on average, the pressure shifts of 16 levels in Si, Ge, GaAs and InP by 19%, and the traceless dipoles of 6 defects in Si and diamond by 26%, with every clear sign right. Most of those levels' shifts are largely the band's own. No other host was checked, and so no oxide or nitride.", "definitions": "Strain and stress are positive in tension. The conventional cell's a lies along x and its b in the plane of x and y, and tensors are listed as xx, yy, zz, yz, xz and xy. The elastic dipole is minus the formation energy's slope in the strain, with the atoms' chemical potentials fixed. The relaxation volume is that energy's slope in the pressure, where 1 Å³ is 6.24 meV/GPa. It's the crystal's change of volume at a fixed number of sites. An atom's listed neighbours are only its nearest, and may leave out bonds that are over about a tenth longer. A charged defect's values depend on where its electrons go, and have the Fermi level tied to the valence band's top unless they name the conduction band. Where a strain splits either edge, dipoles and slopes take its mean, while the series takes the highest valence state and the lowest conduction one. Under biaxial strain the crystal is a film on the named plane with a free face, and under uniaxial stress a bar along the named direction with free sides, both by linear elasticity. Slopes are for the printed orientation under each equivalent plane or direction. The series takes at each sign the one that lowers the energy most, as if the defect could turn. Each charge is oriented and turned by itself, so the difference of two charges' printed slopes needn't be a level's.", "notes": ["By the search it can also take the charge -2 and -1, at which it wasn't strained.", "All the methods share a supercell and k-point that needn't have the host's symmetry. Where an unpaired electron has nearly equal orbitals to choose from, that can pick one or turn the dipole."], "host_crystal": {"space_group": "Fm-3m", "a_b_c_Å": {"HSE06": [5.468, 5.468, 5.468], "DD-r²SCAN": [5.404, 5.404, 5.404], "r²SCAN": [5.438, 5.438, 5.438]}, "volume_per_atom_Å3": {"HSE06": 13.62, "DD-r²SCAN": 13.15, "r²SCAN": 13.4}, "bulk_modulus_GPa": {"HSE06": 83, "DD-r²SCAN": 95, "r²SCAN": 89}, "elastic_constants_in_HSE06_GPa": {"C11": 165, "C12": 43, "C44": 32}, "band_gap_eV": {"HSE06": 9.34, "DD-r²SCAN": 12.89, "r²SCAN": 8.03}, "gap_under_pressure_meV_per_GPa": {"HSE06": 76.0, "DD-r²SCAN": 70.9, "r²SCAN": 67.1, "G₀W₀": 65.9}, "dipole_to_add_per_unit_charge_for_the_conduction_band_in_HSE06_eV": [6.3, 6.3, 6.3, 0.0, 0.0, 0.0]}, "states": [{"charge": 1, "net_spin_μB": 1, "structure_in_HSE06": {"point_group_within_0.04_Å": "m", "in_words": "One La has 8 F at 2.38 to 2.41 Å and 1 F at 2.87 Å, and lies on a site of Ca, which in the perfect crystal has 8 neighbours at a mean 2.37 Å. One F lies between the sites, with 1 F at 1.92 Å. The largest moments, in μB, are 0.59 on F and 0.36 on F.", "nearest_atoms_Å": ["La -1.43 -0.09 0.08", "F 1.43 0.09 -0.08", "F 2.53 1.20 -1.20", "F -0.21 1.36 -1.36", "F -0.06 -1.47 1.48", "F -2.85 1.26 1.48", "F -2.84 -1.48 -1.27", "F -2.89 1.26 -1.27", "F -2.81 -1.48 1.48", "F -0.14 1.33 1.55", "F -0.14 -1.55 -1.33"]}, "Bader_charges_and_volumes_in_HSE06": "La +2.41 e and 16.9 Å³; F -0.35 e and 10.3 Å³; the perfect host's Ca +1.71 e and 11.4 Å³; the perfect host's F -0.86 e and 14.6 Å³", "elastic_dipole_eV": {"HSE06": [8.3, 9.0, 9.0, 1.0, 1.0, -1.0], "DD-r²SCAN": [9.2, 9.8, 9.8, 1.4, 1.2, -1.2], "r²SCAN": [8.4, 9.3, 9.3, 1.2, 1.1, -1.1]}, "relaxation_volume_Å3": {"HSE06": 16.8, "DD-r²SCAN": 16.2, "r²SCAN": 16.2}, "relaxation_volume_with_the_Fermi_level_at_the_conduction_band_Å3": {"HSE06": 29.0, "DD-r²SCAN": 27.6, "r²SCAN": 26.9}, "slopes_of_the_formation_energy": {"meV_per_%_of_biaxial_strain": {"(0 0 1), (0 1 0)": {"HSE06": -126, "DD-r²SCAN": -134, "r²SCAN": -125}, "(1 0 0)": {"HSE06": -136, "DD-r²SCAN": -143, "r²SCAN": -139}}, "meV_per_%_of_strain_under_uniaxial_stress": {"[1 1 0], [1 0 -1]": {"HSE06": -19, "DD-r²SCAN": -20, "r²SCAN": -17}, "[1 -1 0], [1 0 1]": {"HSE06": -47, "DD-r²SCAN": -55, "r²SCAN": -49}, "[0 1 1]": {"HSE06": -50, "DD-r²SCAN": -59, "r²SCAN": -54}, "[0 1 -1]": {"HSE06": -20, "DD-r²SCAN": -20, "r²SCAN": -20}}}}, {"charge": 0, "net_spin_μB": 0, "structure_in_HSE06": {"point_group_within_0.1_Å": "4mm", "in_words": "One La has 9 F at 2.41 to 2.46 Å, and lies 0.15 Å from a site of Ca, which in the perfect crystal has 8 neighbours at a mean 2.37 Å. One F lies between the sites, with 1 La at 2.41 Å, 8 F at 2.47 to 2.59 Å and 5 Ca at 2.68 to 2.83 Å.", "nearest_atoms_Å": ["La 0.00 0.00 -1.21", "F 0.00 0.00 1.21", "F 1.50 1.50 -0.07", "F 1.50 -1.50 -0.07", "F -1.51 1.50 -0.07", "F -1.50 -1.50 -0.07", "F -1.37 -1.37 -2.73", "F 1.36 1.37 -2.73", "F 1.37 -1.36 -2.73", "F -1.37 1.36 -2.73", "F 1.43 -1.43 2.82", "F -1.44 1.43 2.81", "F -1.44 -1.43 2.81", "F 1.43 1.44 2.82", "Ca 2.67 0.00 1.43", "Ca 0.00 2.68 1.42", "Ca 0.00 -2.68 1.42", "Ca -2.68 0.00 1.42", "Ca 0.00 0.00 4.03"]}, "Bader_charges_and_volumes_in_HSE06": "La +2.40 e and 16.8 Å³; F -0.83 e and 11.2 Å³", "elastic_dipole_eV": {"HSE06": [7.8, 7.8, 6.7, 0.0, 0.0, 0.0], "DD-r²SCAN": [8.7, 8.7, 7.6, 0.0, 0.0, 0.0], "r²SCAN": [8.4, 8.4, 7.3, 0.0, 0.0, 0.0]}, "relaxation_volume_Å3": {"HSE06": 14.2, "DD-r²SCAN": 14.0, "r²SCAN": 14.3}, "slopes_of_the_formation_energy": {"meV_per_%_of_biaxial_strain": {"(0 0 1)": {"HSE06": -120, "DD-r²SCAN": -130, "r²SCAN": -126}, "(0 1 0), (1 0 0)": {"HSE06": -104, "DD-r²SCAN": -113, "r²SCAN": -110}}, "meV_per_%_of_strain_under_uniaxial_stress": {"[1 1 0], [1 -1 0]": {"HSE06": -31, "DD-r²SCAN": -36, "r²SCAN": -33}, "[1 0 -1], [0 1 1], [1 0 1], [0 1 -1]": {"HSE06": -27, "DD-r²SCAN": -31, "r²SCAN": -29}}}}], "levels": [{"transition": "(+1/0)", "above_the_valence_band_eV": {"HSE06": 1.24, "DD-r²SCAN": 3.3, "r²SCAN": 0.27}, "growth_of_its_distance_from_the_valence_band_meV_per_GPa": {"HSE06": -16, "DD-r²SCAN": -14, "r²SCAN": -11}, "growth_of_its_distance_from_the_conduction_band_meV_per_GPa": {"HSE06": 92, "DD-r²SCAN": 85, "r²SCAN": 78}}], "agreement_of_the_methods": "Each of the defect's volumes and slopes has 3 methods. Of the 15 that aren't close to zero, they agree on every sign, and their range is a median 8% of the largest size. They agree on the order of the charges' volumes.", "series_in_HSE06": {"hydrostatic_pressure": {"volume_change_%": [-1.5, 0.0, 1.5], "pressure_GPa": [1.3, 0.0, -1.21], "band_gap_eV": [9.437, 9.341, 9.246], "charge_+1": {"change_in_formation_energy_meV": [134, 0, -128], "the_same_at_the_conduction_band_meV": [230, 0, -222], "mean_distance_from_La_to_its_8_nearest_F_Å": [2.394, 2.402, 2.409], "mean_distance_from_F_to_its_1_nearest_F_Å": [1.924, 1.924, 1.923]}, "charge_0": {"change_in_formation_energy_meV": [114, 0, -108], "mean_distance_from_La_to_its_9_nearest_F_Å": [2.426, 2.434, 2.443], "mean_distance_from_F_to_its_1_nearest_La_Å": [2.409, 2.411, 2.413]}, "(+1/0)_above_the_valence_band_eV": [1.219, 1.238, 1.258]}, "biaxial_strain_on_(0 0 1)_unless_another_is_named": {"strain_%": [-2.0, -1.0, 0.0, 1.0, 2.0], "stress_GPa": [-3.94, -1.91, 0.0, 1.8, 3.49], "volume_change_per_unit_strain": 1.48, "band_gap_eV": [9.45, 9.402, 9.341, 9.188, 9.03], "rise_of_the_valence_top_beyond_its_mean_slope_meV": [63, 29, 0, 56, 113], "charge_+1": {"plane": ["(0 0 1)", "(0 0 1)", null, "(1 0 0)", "(1 0 0)"], "change_in_formation_energy_meV": [316, 155, 0, -79, -154], "the_same_at_the_conduction_band_meV": [425, 217, 0, -232, -465], "mean_distance_from_La_to_its_8_nearest_F_Å": [2.389, 2.395, 2.402, 2.41, 2.419], "mean_distance_from_F_to_its_1_nearest_F_Å": [1.926, 1.924, 1.924, 1.923, 1.922]}, "charge_0": {"plane": ["(0 1 0)", "(0 1 0)", null, "(0 0 1)", "(0 0 1)"], "change_in_formation_energy_meV": [208, 104, 0, -119, -237], "mean_distance_from_La_to_its_9_nearest_F_Å": [2.418, 2.426, 2.434, 2.443, 2.451], "mean_distance_from_F_to_its_1_nearest_La_Å": [2.389, 2.4, 2.411, 2.396, 2.381]}, "(+1/0)_above_the_valence_band_eV": [1.129, 1.186, 1.238, 1.197, 1.155]}, "uniaxial_stress_along_[1 1 0]_unless_another_is_named": {"strain_%": [-1.0, 0.0, 1.0], "stress_GPa": [-0.98, 0.0, 0.94], "volume_change_per_unit_strain": 0.38, "band_gap_eV": [9.358, 9.341, 9.302], "rise_of_the_valence_top_beyond_its_mean_slope_meV": [7, 0, 14], "charge_+1": {"direction": ["[1 1 0]", null, "[0 1 1]"], "change_in_formation_energy_meV": [26, 0, -34], "the_same_at_the_conduction_band_meV": [44, 0, -73], "mean_distance_from_La_to_its_8_nearest_F_Å": [2.4, 2.402, 2.404], "mean_distance_from_F_to_its_1_nearest_F_Å": [1.923, 1.924, 1.924]}, "charge_0": {"direction": ["[1 0 -1]", null, "[1 1 0]"], "change_in_formation_energy_meV": [29, 0, -29], "mean_distance_from_La_to_its_9_nearest_F_Å": [2.432, 2.434, 2.437], "mean_distance_from_F_to_its_1_nearest_La_Å": [2.408, 2.411, 2.407]}, "(+1/0)_above_the_valence_band_eV": [1.24, 1.238, 1.243]}}, "run_times": ["HSE06 relaxation and search for lower states of the perfect supercell, in the DFT code (120 atoms): 22 s on one H200.", "HSE06 relaxation and search for lower states, in the DFT code, 2 runs (121 atoms): 24 to 29 s each on one H100.", "HSE06 relaxations and searches for lower states under strain of the perfect supercell, in the DFT code, 7 runs (120 atoms): 34 to 66 s each on one H200.", "HSE06 relaxations and searches for lower states under strain, in the DFT code, 2 runs (121 atoms): 142 to 174 s each on one H100.", "DD-r²SCAN relaxation and search for lower states of the perfect supercell, in the DFT code (120 atoms): 37 s on one H200.", "DD-r²SCAN relaxation and search for lower states, in the DFT code, 2 runs (121 atoms): 35 to 53 s each on one H100.", "r²SCAN relaxation and search for lower states of the perfect supercell, in the DFT code (120 atoms): 142 s on 8 vCPUs (AMD EPYC).", "r²SCAN relaxation and search for lower states, in the DFT code, 2 runs (121 atoms): 149 to 380 s each on 8 vCPUs (AMD EPYC 9755)."]}